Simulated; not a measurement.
{"material": "F-43m InAs(110) on R-3m RbTmS₂(10-14)", "family": "junctions of semiconductors and insulators", "design": {"substrate": "RbTmS2", "film": "InAs", "fit": 1}, "method": "One abrupt interface between two stoichiometric slabs in vacuum, at 0 K, with the film strained to the substrate. Indices are on the axes of each space group's standard setting. Each crystal was relaxed beforehand in r²SCAN+rVV10 in VASP. The learned potential PET-MAD ranked its faces and endings, and with D3 chose the arrangement, and but for magnetic metals and some other magnets set the film's thinning and inner displacements and each slab's far face, which DFT holds as they are. r²SCAN+rVV10 in our DFT code (PAW, 480 eV, dipole correction) relaxed up to 6 Å on each side of the interface, and the same atoms of each slab alone, for up to three pairs of endings. The values are those of the pair with the highest work of separation less the cost of its two cuts, which is the potential's less what the bare slabs gain in DFT. Band edges are those of the unstrained bulk crystals in HSE06, plus any spin–orbit shift from r²SCAN in VASP, lined up by the atoms' potentials in each slab's middle, and followed to the interface along any field there.", "check_against_measurements": {"summary": "The valence offsets were compared with published measurements on 103 pairs, whatever face was measured, and the conduction offsets on 40, many of them derived from measured gaps. They were 0.91 and 0.93 eV off (root mean square). Half of the valence offsets were within 0.38 eV, but 19 missed by over 1 eV, and the worst by 3.9 eV. Sorted afterwards, those with a face that is said to be made neutral by a partly filled plane, or with a warning of a field, did no better than predicting no change, and those with a gap of over 6 eV were about 1.2 eV off. The work and the dipole are unchecked. About a fifth of the library was added after this comparison: most of its magnets, ordered alloys and semimetals, every crystal of over 24 atoms, and those with Pr, Nd or a noble gas.", "properties": {"valence offset": {"bar": "missed, with a mean error in a change of 0.92 eV, against a bar of 0.35 and 1.76 for predicting no change", "least_change_taken_as_resolved": "0.95 eV"}, "conduction offset": {"bar": "missed, with a mean error in a change of 0.70 eV, against a bar of 0.35 and 1.42 for predicting no change", "least_change_taken_as_resolved": "0.95 eV"}}}, "known_limit": "Where our DFT code holds a lanthanide's 4f shell in the core, it uses pslibrary's PAW files with an added f projector. That projector was set by agreement with VASP, so a repeat in VASP isn't wholly independent. Our DFT code often warns that a k-mesh, which is shifted off Γ, lacks the crystal's symmetry. For 107 bulk crystals with that warning, the HSE06 gaps were within 0.1 eV of VASP's. Its effect on the slabs is untested.", "warnings": ["The 4f electrons of Tm are held in the core, as for a trivalent atom, by pslibrary's PAW files with an added f projector that was set by agreement with VASP.", "Nothing tests how far the two crystals would react in time, or whether this interface could be grown. Other faces, endings or oxygen contents can give very different values."], "caution": "Some of these results are doubtful; see the notes after them.", "substrate": {"formula": "RbTmS2", "space_group": "R-3m", "lattice_lengths_A": [3.982, 3.982, 22.815], "face": "(10-14)", "cells_in_the_ending": 1, "outer_planes_before_relaxing": "RbTmS, S at 0.5 Å, RbTmS at 3.1 Å", "on_the_relaxed_bare_face": "each element's outermost atom lies at a depth of 0.0 Å for Rb, 0.1 Å for S and 0.6 Å for Tm", "hse06_gap_eV": 3.18, "r2scan_rvv10_gap_without_spin_orbit_coupling_eV": 2.65, "spin_orbit_coupling_included": true, "bare_ionisation_energy_eV": 5.11, "bare_electron_affinity_eV": 1.93}, "film": {"formula": "InAs", "space_group": "F-43m", "lattice_lengths_A": [6.088, 6.088, 6.088], "face": "(110)", "cells_in_the_ending": 1, "outer_planes_before_relaxing": "InAs, InAs at 2.2 Å", "on_the_relaxed_bare_face": "each element's outermost atom lies at a depth of 0.0 Å for As and 0.7 Å for In", "note": "The lattice lengths are the unstrained crystal's, and the bare levels the strained film's.", "hse06_gap_eV": 0.29, "r2scan_rvv10_gap_without_spin_orbit_coupling_eV": 0.12, "spin_orbit_coupling_included": true, "bare_ionisation_energy_eV": 5.14, "bare_electron_affinity_eV": 4.85}, "fit": "4 cells of InAs(110) on 3 of RbTmS₂(10-14), with [1-10] along [20-2-1], in 106.2 Å² and 172 atoms; the film is strained by +3.2% and −1.9% in the plane and +0.1% along its normal", "values": {"valence_offset_eV": 1.11, "conduction_offset_eV": -1.78, "work_of_separation_J_per_m2": 0.5, "shortest_distance_across_A": 2.66, "interface_dipole_eV": 1.14, "alignment": "straddling (type I), with the lower conduction edge in InAs and the higher valence edge in InAs"}, "standard_errors": {}, "definitions": {"valence_offset_eV": "The film's valence edge less the substrate's.", "conduction_offset_eV": "The film's conduction edge less the substrate's.", "work_of_separation_J_per_m2": "The energy to part the interface into two relaxed slabs, with the film still strained.", "shortest_distance_across_A": "The shortest distance between an atom of the substrate and one of the film.", "interface_dipole_eV": "How far joining raises the film's levels against the substrate's, from where a common vacuum level puts them."}, "search": ["the learned potential PET-MAD, with D3's dispersion, relaxed 32 placings, and has a work of separation of 0.54 J/m² for this one", "RbTmS₂ ends, before relaxing and in one cell of its face, in RbTmS, S at 0.5 Å, RbTmS at 3.1 Å", "InAs ends, before relaxing and in one cell of its face, in InAs, InAs at 2.2 Å", "the potential has no spin, and was given Y in place of Tm"], "other_endings": [], "bonding": "shortest distance across 2.66 Å (In–S, the film's atom first); contacts within 1.17 times their covalent radii and 0.7 Å of both atoms' shortest: In–S 1.9 per nm² at 2.66–2.67 Å, As–Tm 1.9 per nm² at 3.00 Å, As–Rb 2.8 per nm² at 3.19–3.67 Å, In–Rb 0.9 per nm² at 3.97 Å", "structure": {"cell_A": [[0.0, 8.887, 0.0], [-11.945, 0.0, 0.0], [0.0, 0.0, 56.0]], "symbols": "S Rb Tm S S Rb Tm S S Rb Tm S S Rb Tm S S Rb Tm S S Rb Tm S S Rb Tm S S Rb Tm S S Rb Tm S S Rb Tm S S Rb Tm S S Rb Tm S S Rb Tm S S Rb Tm S S Rb Tm S S Rb Tm S S Rb Tm S S Rb Tm S S Rb Tm S S Rb Tm S S Rb Tm S In As In As In As In As In As In As In As In As In As In As In As In As In As In As In As In As In As In As In As In As In As In As In As In As In As In As In As In As In As In As In As In As In As In As In As In As In As In As In As In As In As In As In As In As", "substrate_atoms": 84, "positions_from_the_learned_potential_A": [[-5.97, 0.66, 6.58], [-3.98, 6.9, 6.52], [-3.98, 2.4, 7.02], [-5.97, 4.31, 7.01], [-3.98, 2.48, 9.67], [-5.97, 8.77, 9.77], [-5.97, 4.4, 9.78], [-7.96, 6.24, 9.99], [-5.97, 4.36, 12.56], [-3.98, 1.75, 12.8], [-3.98, 6.19, 12.8], [-5.97, 8.03, 13.03], [-3.98, 6.14, 15.51], [-5.97, 3.53, 15.75], [-5.97, 7.98, 15.75], [-7.96, 0.93, 15.98], [-5.97, 7.92, 18.47], [-3.98, 5.32, 18.7], [-3.98, 0.88, 18.7], [-5.97, 2.71, 18.93], [-4.0, 0.81, 21.45], [-5.95, 7.13, 21.77], [-5.97, 2.71, 21.74], [-7.97, 4.59, 22.05], [-5.94, 2.65, 24.51], [-7.87, 0.04, 24.66], [-7.98, 4.41, 24.82], [-5.89, 6.26, 25.41], [-1.99, 0.66, 6.58], [-11.94, 6.9, 6.52], [-11.95, 2.4, 7.02], [-1.99, 4.31, 7.01], [-0.0, 2.48, 9.67], [-1.99, 8.77, 9.77], [-1.99, 4.4, 9.78], [-3.98, 6.24, 9.99], [-1.99, 4.36, 12.56], [-0.0, 1.75, 12.8], [-0.0, 6.19, 12.8], [-1.99, 8.03, 13.03], [-0.0, 6.14, 15.51], [-1.99, 3.53, 15.75], [-1.99, 7.98, 15.75], [-3.98, 0.93, 15.98], [-1.99, 7.92, 18.47], [-0.0, 5.32, 18.7], [-0.0, 0.88, 18.7], [-1.99, 2.71, 18.93], [-11.94, 0.81, 21.47], [-1.96, 7.15, 21.65], [-1.99, 2.65, 21.68], [-3.99, 4.56, 21.92], [-1.94, 2.58, 24.37], [-3.99, 0.03, 24.56], [-3.85, 4.48, 24.68], [-1.95, 6.34, 24.72], [-9.95, 0.66, 6.58], [-7.96, 6.9, 6.52], [-7.96, 2.4, 7.02], [-9.95, 4.31, 7.01], [-7.96, 2.48, 9.67], [-9.95, 8.77, 9.77], [-9.96, 4.4, 9.78], [-0.0, 6.24, 9.99], [-9.95, 4.36, 12.56], [-7.96, 1.75, 12.8], [-7.96, 6.19, 12.8], [-9.95, 8.03, 13.03], [-7.96, 6.14, 15.51], [-9.95, 3.53, 15.75], [-9.95, 7.98, 15.75], [-11.95, 0.93, 15.98], [-9.95, 7.92, 18.47], [-7.96, 5.32, 18.7], [-7.96, 0.88, 18.7], [-9.95, 2.71, 18.93], [-7.94, 0.81, 21.48], [-9.99, 7.18, 21.82], [-9.94, 2.64, 21.73], [-11.92, 4.55, 21.82], [-10.01, 2.61, 24.48], [-0.13, 0.1, 25.46], [-0.07, 4.52, 24.46], [-10.06, 6.32, 25.08], [-4.14, 2.02, 48.77], [-2.9, 4.24, 49.48], [-1.6, 4.24, 47.17], [-0.14, 2.02, 47.06], [-4.56, 2.02, 44.9], [-3.08, 4.24, 44.96], [-1.59, 4.23, 42.78], [-0.13, 2.01, 42.78], [-10.55, 6.45, 40.63], [-3.11, 4.23, 40.63], [-1.59, 4.23, 38.47], [-0.13, 6.45, 38.47], [-4.57, 2.01, 36.32], [-3.11, 4.23, 36.32], [-1.59, 4.23, 34.17], [-0.13, 2.01, 34.16], [-4.49, 2.02, 32.09], [-3.06, 4.25, 31.97], [-1.62, 4.32, 29.72], [-0.23, 2.03, 29.83], [-4.31, 2.0, 28.24], [-3.16, 4.24, 27.56], [-10.11, 2.02, 48.77], [-8.87, 4.24, 49.48], [-7.57, 4.24, 47.17], [-6.11, 2.02, 47.06], [-10.53, 2.02, 44.9], [-9.05, 4.24, 44.96], [-7.56, 4.23, 42.78], [-6.1, 2.01, 42.78], [-4.57, 6.45, 40.63], [-9.08, 4.23, 40.63], [-7.56, 4.23, 38.47], [-6.1, 6.45, 38.47], [-10.55, 2.01, 36.32], [-9.08, 4.23, 36.32], [-7.56, 4.23, 34.17], [-6.1, 2.01, 34.16], [-10.6, 2.03, 32.01], [-9.13, 4.24, 32.04], [-7.49, 4.28, 29.99], [-6.15, 2.0, 30.04], [-10.11, 2.05, 28.28], [-8.73, 4.17, 27.7], [-4.14, 6.47, 48.77], [-2.9, 8.69, 49.48], [-1.6, 8.69, 47.17], [-0.14, 6.46, 47.06], [-4.56, 6.46, 44.9], [-3.08, 8.68, 44.96], [-1.59, 8.68, 42.78], [-0.13, 6.45, 42.78], [-10.55, 2.01, 40.63], [-3.11, 8.68, 40.63], [-1.59, 8.68, 38.47], [-0.13, 2.01, 38.47], [-4.57, 6.45, 36.32], [-3.11, 8.68, 36.32], [-1.59, 8.68, 34.17], [-0.13, 6.45, 34.16], [-4.55, 6.46, 32.03], [-3.06, 8.66, 32.0], [-1.63, 8.6, 29.78], [-0.05, 6.45, 29.65], [-4.63, 6.49, 27.73], [-3.07, 8.68, 27.6], [-10.11, 6.47, 48.77], [-8.87, 8.69, 49.48], [-7.57, 8.69, 47.17], [-6.11, 6.46, 47.06], [-10.53, 6.46, 44.9], [-9.05, 8.68, 44.96], [-7.56, 8.68, 42.78], [-6.1, 6.45, 42.78], [-4.57, 2.01, 40.63], [-9.08, 8.68, 40.63], [-7.56, 8.68, 38.47], [-6.1, 2.01, 38.47], [-10.55, 6.45, 36.32], [-9.08, 8.68, 36.32], [-7.56, 8.68, 34.17], [-6.1, 6.45, 34.16], [-10.62, 6.45, 31.95], [-9.17, 8.68, 32.08], [-7.59, 8.67, 30.01], [-6.11, 6.5, 29.9], [-10.07, 6.44, 27.74], [-8.83, 8.77, 27.72]], "relaxed_positions_A": [[-5.97, 0.66, 6.58], [-3.98, 6.9, 6.52], [-3.98, 2.4, 7.02], [-5.97, 4.31, 7.01], [-3.98, 2.48, 9.67], [-5.97, 8.77, 9.77], [-5.97, 4.4, 9.78], [-7.96, 6.24, 9.99], [-5.97, 4.36, 12.56], [-3.98, 1.75, 12.8], [-3.98, 6.19, 12.8], [-5.97, 8.03, 13.03], [-3.98, 6.14, 15.51], [-5.97, 3.53, 15.75], [-5.97, 7.98, 15.75], [-7.96, 0.93, 15.98], [-5.97, 7.92, 18.47], [-3.98, 5.32, 18.7], [-3.98, 0.88, 18.7], [-5.97, 2.71, 18.93], [-4.0, 0.84, 21.4], [-5.96, 7.12, 21.73], [-5.97, 2.69, 21.69], [-7.97, 4.55, 22.01], [-5.94, 2.66, 24.43], [-7.88, 0.04, 24.6], [-7.97, 4.38, 24.71], [-5.89, 6.18, 25.33], [-1.99, 0.66, 6.58], [-11.94, 6.9, 6.52], [-11.95, 2.4, 7.02], [-1.99, 4.31, 7.01], [-0.0, 2.48, 9.67], [-1.99, 8.77, 9.77], [-1.99, 4.4, 9.78], [-3.98, 6.24, 9.99], [-1.99, 4.36, 12.56], [0.0, 1.75, 12.8], [0.0, 6.19, 12.8], [-1.99, 8.03, 13.03], [0.0, 6.14, 15.51], [-1.99, 3.53, 15.75], [-1.99, 7.98, 15.75], [-3.98, 0.93, 15.98], [-1.99, 7.92, 18.47], [0.0, 5.32, 18.7], [0.0, 0.88, 18.7], [-1.99, 2.71, 18.93], [-11.94, 0.84, 21.43], [-1.96, 7.15, 21.63], [-1.99, 2.63, 21.62], [-3.99, 4.52, 21.88], [-1.94, 2.59, 24.29], [-3.99, 0.02, 24.5], [-3.85, 4.44, 24.57], [-1.95, 6.26, 24.68], [-9.95, 0.66, 6.58], [-7.96, 6.9, 6.52], [-7.96, 2.4, 7.02], [-9.95, 4.31, 7.01], [-7.96, 2.48, 9.67], [-9.95, 8.77, 9.77], [-9.96, 4.4, 9.78], [-0.0, 6.24, 9.99], [-9.95, 4.36, 12.56], [-7.96, 1.75, 12.8], [-7.96, 6.19, 12.8], [-9.95, 8.03, 13.03], [-7.96, 6.14, 15.51], [-9.95, 3.53, 15.75], [-9.95, 7.98, 15.75], [-11.95, 0.93, 15.98], [-9.95, 7.92, 18.47], [-7.96, 5.32, 18.7], [-7.96, 0.88, 18.7], [-9.95, 2.71, 18.93], [-7.94, 0.84, 21.43], [-9.99, 7.18, 21.77], [-9.95, 2.64, 21.67], [-11.92, 4.51, 21.78], [-10.01, 2.63, 24.4], [-0.14, 0.07, 25.35], [-0.07, 4.48, 24.36], [-10.07, 6.25, 25.0], [-4.16, 2.01, 48.73], [-2.91, 4.23, 49.44], [-1.61, 4.23, 47.13], [-0.15, 2.01, 47.02], [-4.57, 2.0, 44.86], [-3.1, 4.23, 44.91], [-1.6, 4.22, 42.74], [-0.14, 2.0, 42.74], [-10.56, 6.44, 40.59], [-3.13, 4.22, 40.59], [-1.6, 4.22, 38.43], [-0.14, 6.44, 38.43], [-4.59, 2.0, 36.28], [-3.13, 4.22, 36.28], [-1.6, 4.22, 34.12], [-0.14, 2.0, 34.12], [-4.51, 2.0, 32.03], [-3.07, 4.24, 31.92], [-1.64, 4.3, 29.67], [-0.23, 2.01, 29.78], [-4.32, 1.96, 28.17], [-3.14, 4.18, 27.48], [-10.13, 2.01, 48.73], [-8.88, 4.23, 49.44], [-7.58, 4.23, 47.13], [-6.13, 2.01, 47.02], [-10.54, 2.0, 44.86], [-9.07, 4.23, 44.91], [-7.58, 4.22, 42.74], [-6.11, 2.0, 42.74], [-4.59, 6.44, 40.59], [-9.1, 4.22, 40.59], [-7.58, 4.22, 38.43], [-6.11, 6.44, 38.43], [-10.56, 2.0, 36.28], [-9.1, 4.22, 36.28], [-7.58, 4.22, 34.12], [-6.11, 2.0, 34.12], [-10.61, 2.01, 31.96], [-9.13, 4.23, 31.98], [-7.5, 4.25, 29.92], [-6.16, 1.97, 29.99], [-10.11, 2.02, 28.2], [-8.72, 4.13, 27.61], [-4.16, 6.45, 48.73], [-2.91, 8.68, 49.44], [-1.61, 8.67, 47.13], [-0.15, 6.45, 47.02], [-4.57, 6.45, 44.86], [-3.1, 8.67, 44.91], [-1.6, 8.66, 42.74], [-0.14, 6.44, 42.74], [-10.56, 2.0, 40.59], [-3.13, 8.66, 40.59], [-1.6, 8.66, 38.43], [-0.14, 2.0, 38.43], [-4.59, 6.44, 36.28], [-3.13, 8.66, 36.28], [-1.6, 8.66, 34.12], [-0.14, 6.44, 34.12], [-4.56, 6.44, 31.98], [-3.07, 8.65, 31.96], [-1.64, 8.59, 29.73], [-0.06, 6.43, 29.59], [-4.6, 6.42, 27.65], [-3.07, 8.64, 27.54], [-10.13, 6.45, 48.73], [-8.88, 8.68, 49.44], [-7.58, 8.67, 47.13], [-6.13, 6.45, 47.02], [-10.54, 6.45, 44.86], [-9.07, 8.67, 44.91], [-7.58, 8.66, 42.74], [-6.11, 6.44, 42.74], [-4.59, 2.0, 40.59], [-9.1, 8.66, 40.59], [-7.58, 8.66, 38.43], [-6.11, 2.0, 38.43], [-10.56, 6.44, 36.28], [-9.1, 8.66, 36.28], [-7.58, 8.66, 34.12], [-6.11, 6.44, 34.12], [-10.64, 6.43, 31.9], [-9.18, 8.65, 32.03], [-7.61, 8.63, 29.94], [-6.1, 6.47, 29.84], [-10.07, 6.39, 27.66], [-8.84, 8.73, 27.65]], "largest_force_eV_per_A": 0.028}, "notes_on_the_results": {"warnings": ["r²SCAN all but closes InAs's gap, so its edges are less sure."]}, "run_times": ["structure search with the learned potential PET-MAD and D3 (172 atoms): 310 s on 16 vCPUs (AMD EPYC).", "r²SCAN+rVV10 potentials and edges of a bulk crystal in our DFT code, 2 runs (2 to 4 atoms): 4 to 6 s each on 16 vCPUs (AMD EPYC).", "HSE06 band edges of a bulk crystal in our DFT code (4 atoms): 45 s on 16 vCPUs (AMD EPYC).", "HSE06 band edges of a bulk crystal in our DFT code (2 atoms): 6 s on 16 vCPUs (AMD EPYC).", "r²SCAN+rVV10 relaxation of a slab in our DFT code, 3 runs (84 to 172 atoms): 144 to 868 s each on 16 vCPUs (Intel Xeon).", "r²SCAN+rVV10 single point of a slab in our DFT code, 3 runs (84 to 172 atoms): 54 to 542 s each on 16 vCPUs (AMD EPYC, Intel Xeon)."]}